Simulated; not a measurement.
{"material": "P4₁2₁2 Ti₅Si₄(001) on P4₂/mnm Bi₂MgO₆(100)", "family": "metals on semiconductors and insulators", "design": {"substrate": "Bi2MgO6", "film": "Ti5Si4", "fit": 1}, "method": "One abrupt interface between two stoichiometric slabs in vacuum, at 0 K, with the film strained to the substrate. Indices are on the axes of each space group's standard setting. Each crystal was relaxed beforehand in r²SCAN+rVV10 in VASP. The learned potential PET-MAD ranked its faces and endings, and with D3 chose the arrangement, and but for magnetic metals and some other magnets set the film's thinning and inner displacements and each slab's far face, which DFT holds as they are. r²SCAN+rVV10 in our DFT code (PAW, 480 eV, dipole correction) relaxed up to 6 Å on each side of the interface, and the same atoms of each slab alone, for up to three pairs of endings. The values are those of the pair with the highest work of separation less the cost of its two cuts, which is the potential's less what the bare slabs gain in DFT. Band edges are those of the unstrained bulk crystals in HSE06, plus any spin–orbit shift from r²SCAN in VASP, lined up by the atoms' potentials in each slab's middle, and followed to the interface along any field there.", "check_against_measurements": {"summary": "The barriers were compared with published measurements on 249 pairs, whatever face was measured and with a pair's two barriers related by its measured gap, and were 0.45 eV off for electrons and 0.53 for holes (root mean square), with the largest misses on wide gaps. Their differences between two substrates under one metal beat predicting none, though for electrons only narrowly without the gaps of over 5 eV, but those between two metals on one substrate didn't: they were 0.44 eV off against 0.38, though 70% of those measured at 0.2 eV or more had the right sign. The works were compared with those of 62 pairs, mostly from liquid drops on ceramics or glass and then raised by 28% (the median by which the solid metals' calculated surface energies exceed their liquids' measured surface tensions), and were 0.76 J/m² too high on average, most of all on nitrides, SiC and diamond, and their differences were worse than predicting none (1.04 against 0.54 J/m²). The dipole is unchecked. Where two metals' barriers were calculated to differ by 0.65 eV or more, the measured difference was typically a third of that, so a ranking of metals is the calculation's, and may not hold in real contacts. The 25 electron barriers that were calculated at 0.6 eV or less, with 1.5 eV or more for holes, were 0.5 eV too low on average. About a fifth of the library was added after this comparison: most of its magnets, ordered alloys and semimetals, every crystal of over 24 atoms, and those with Pr, Nd or a noble gas. Eleven electron barriers with those metals, seven of them Cr's, were then 0.77 eV off, or 0.43 without Cr on BN, which was 2.2 eV too low. Three more were stopped unfinished.", "properties": {"electron barrier": {"bar": "missed, with an error in a change of substrate of 0.63 eV, against a bar of 0.40 and 1.31 for predicting no change", "least_change_taken_as_resolved": "0.65 eV"}, "hole barrier": {"bar": "missed, with an error in a change of substrate of 0.80 eV, against a bar of 0.40 and 1.71 for predicting no change", "least_change_taken_as_resolved": "0.8 eV"}}, "failed": {"a barrier's change between two metals on one substrate": "an error of 0.44 eV, against a bar of 0.40 and 0.38 for predicting no change", "work of separation": "an error in a change of 1.04 J/m², against a bar of 0.45 and 0.54 for predicting no change"}}, "known_limit": "Against measurements of liquid metals on crystals with a gap, this method's works of separation did worse than predicting no change. They are those of ideal, clean faces, and can be many times the measured ones, above all on diamond, SiC and nitrides.", "warnings": ["Spin–orbit coupling may close or invert Bi₂MgO₆'s gap, which these edges don't allow for, so they may be out by a few tenths of an eV.", "Only those faces of Ti₅Si₄ that have small cells were tried, so it may have one of lower energy.", "Nothing tests how far the two crystals would react in time, or whether this interface could be grown. Other faces, endings or oxygen contents can give very different values."], "caution": "Some of these results are doubtful; see the notes after them.", "substrate": {"formula": "Bi2MgO6", "space_group": "P4_2/mnm", "lattice_lengths_A": [4.826, 4.826, 9.764], "face": "(100)", "cells_in_the_ending": 1, "outer_planes_before_relaxing": "O₃, Bi₂Mg at 1.0 Å, O₃ at 1.9 Å, O₃ at 2.4 Å", "on_the_relaxed_bare_face": "each element's outermost atom lies at a depth of 0.0 Å for O, 1.1 Å for Mg and 1.1 Å for Bi", "hse06_gap_eV": 1.07, "r2scan_rvv10_gap_without_spin_orbit_coupling_eV": 0.1, "spin_orbit_coupling_included": true, "bare_ionisation_energy_eV": 8.95, "bare_electron_affinity_eV": 7.88}, "film": {"formula": "Ti5Si4", "space_group": "P4_12_12", "lattice_lengths_A": [6.679, 6.679, 12.144], "face": "(001)", "cells_in_the_ending": 1, "outer_planes_before_relaxing": "Ti, Ti at 0.4 Å, Si₂ at 0.9 Å, Ti₂ at 1.5 Å", "on_the_relaxed_bare_face": "each element's outermost atom lies at a depth of 0.0 Å for Ti and 0.4 Å for Si", "note": "The lattice lengths are the unstrained crystal's, and the bare levels the strained film's.", "bare_work_function_eV": 3.67}, "fit": "2 cells of Ti₅Si₄(001) on 2 of Bi₂MgO₆(100), with [1-10] along [010], in 94.2 Å² and 252 atoms; the film is strained by +3.4% and +2.2% in the plane and −1.2% along its normal", "values": {"electron_barrier_eV": -1.08, "hole_barrier_eV": 2.15, "work_of_separation_J_per_m2": 6.31, "shortest_distance_across_A": 1.68, "interface_dipole_eV": -3.12}, "standard_errors": {"work_of_separation_J_per_m2": 0.08, "electron_barrier_eV": 1.09, "hole_barrier_eV": 1.09, "interface_dipole_eV": 1.39, "shortest_distance_across_A": 0.04}, "definitions": {"electron_barrier_eV": "The substrate's conduction edge less the Fermi level.", "hole_barrier_eV": "The Fermi level less the substrate's valence edge.", "work_of_separation_J_per_m2": "The energy to part the interface into two relaxed slabs, with the film still strained.", "shortest_distance_across_A": "The shortest distance between an atom of the substrate and one of the film.", "interface_dipole_eV": "How far joining raises the film's levels against the substrate's, from where a common vacuum level puts them.", "standard_errors": "Rough allowances for tied endings, a field in a slab, charge in r²SCAN's bands or a semimetal's gap on the k-mesh. They aren't statistical, and leave out the method's own error."}, "search": ["the learned potential PET-MAD, with D3's dispersion, relaxed 126 placings of 6 pairs of endings, and has a work of separation of 6.47 J/m² for this one", "Bi₂MgO₆ ends, before relaxing and in one cell of its face, in O₃, Bi₂Mg at 1.0 Å, O₃ at 1.9 Å, O₃ at 2.4 Å", "Ti₅Si₄ ends, before relaxing and in one cell of its face, in Ti, Ti at 0.4 Å, Si₂ at 0.9 Å, Ti₂ at 1.5 Å", "Ti₅Si₄ is chiral, and the search may have laid it in either hand"], "other_endings": ["in the same DFT with Bi₂MgO₆ ending in O, O₂ at 0.5 Å, Bi₂Mg at 1.5 Å, O₃ at 2.4 Å (the cut goes through a plane of O₃, and leaves it partly filled, with O), which ranks 0.04 J/m² behind: electron barrier −1.19 eV, hole barrier 2.25 eV, dipole −1.37 eV and work of separation 6.15 J/m², with a bare ionisation energy of 7.30 eV for Bi₂MgO₆ and Si–O nearest across (its joined cell's furthest atom, of O, moved 2.31 Å; less sure, for charge in r²SCAN's own bands, a negative barrier, states deep in a bare slab's gap, a rearranged joined cell, a rearranged bare slab and the start of a reaction or of mixing)", "in the same DFT with Bi₂MgO₆ ending in O, O₂ at 0.5 Å, Bi₂Mg at 1.5 Å, O₃ at 2.4 Å (the cut goes through a plane of O₃, and leaves it partly filled, with O) and Ti₅Si₄ ending in Si, Ti at 0.4 Å, Ti at 0.8 Å, Ti at 1.2 Å (the cut goes through a plane of Si₂, and leaves it partly filled, with Si), which ranks 1.10 J/m² behind: electron barrier −1.08 eV, hole barrier 2.15 eV, dipole −1.13 eV and work of separation 5.23 J/m², with a bare ionisation energy of 7.30 eV for Bi₂MgO₆, a bare work function of 4.03 eV for Ti₅Si₄ and Si–O nearest across (its joined cell's furthest atom, of O, moved 2.55 Å; less sure, for charge in r²SCAN's own bands, a negative barrier, states deep in a bare slab's gap, a rearranged joined cell, a rearranged bare slab and the start of a reaction or of mixing)", "another pair of endings ties with the first, in this ranking or in the potential's alone, so its values could have come first"], "bonding": "shortest distance across 1.68 Å (Si–O, the film's atom first); contacts within 1.17 times their covalent radii and 0.7 Å of both atoms' shortest: Si–O 3.2 per nm² at 1.68–1.72 Å, Ti–O 17.0 per nm² at 1.72–2.19 Å", "structure": {"cell_A": [[9.652, 0.0, 0.0], [0.0, 9.764, 0.0], [0.0, 0.0, 50.4]], "symbols": "O O O Bi Bi Mg O O O O O O Bi Bi Mg O O O O O O Bi Bi Mg O O O O O O Bi Bi Mg O O O O O O Bi Bi Mg O O O O O O Bi Bi Mg O O O O O O Bi Bi Mg O O O O O O Bi Bi Mg O O O O O O Bi Bi Mg O O O O O O Bi Bi Mg O O O O O O Bi Bi Mg O O O O O O Bi Bi Mg O O O O O O Bi Bi Mg O O O O O O Bi Bi Mg O O O O O O Bi Bi Mg O O O O O O Bi Bi Mg O O O O O O Bi Bi Mg O O O O O O Bi Bi Mg O O O O O O Bi Bi Mg O O O O O O Bi Bi Mg O O O Ti Si Si Ti Ti Si Si Ti Ti Ti Si Si Ti Ti Si Si Ti Ti Ti Si Si Ti Ti Si Si Ti Ti Ti Si Si Ti Ti Si Si Ti Ti Ti Si Si Ti Ti Si Si Ti Ti Ti Si Si Ti Ti Si Si Ti Ti Ti Si Si Ti Ti Si Si Ti Ti Ti Si Si Ti Ti Si Si Ti Ti", "substrate_atoms": 180, "positions_from_the_learned_potential_A": [[3.23, 0.0, 6.75], [3.11, 6.55, 6.78], [3.1, 3.22, 6.78], [2.49, 1.66, 7.83], [2.49, 8.11, 7.83], [2.48, 4.88, 7.82], [1.35, 3.26, 8.69], [1.35, 6.51, 8.68], [1.33, 9.76, 8.61], [3.82, 4.88, 9.33], [3.85, 8.18, 9.38], [3.85, 1.59, 9.37], [9.65, 6.51, 10.27], [9.65, 3.25, 10.27], [0.0, 0.0, 10.27], [0.95, 1.61, 11.16], [0.95, 8.16, 11.16], [0.96, 4.88, 11.2], [3.37, 9.76, 11.74], [3.35, 6.5, 11.75], [3.35, 3.26, 11.75], [2.41, 1.63, 12.68], [2.41, 8.14, 12.68], [2.41, 4.88, 12.68], [1.49, 3.27, 13.6], [1.49, 6.49, 13.6], [1.46, 0.0, 13.63], [3.87, 4.88, 14.14], [3.9, 8.15, 14.16], [3.9, 1.61, 14.16], [0.0, 6.51, 15.09], [0.0, 3.25, 15.09], [0.0, 0.0, 15.09], [0.93, 1.61, 16.02], [0.93, 8.15, 16.02], [0.95, 4.88, 16.04], [3.37, 0.0, 16.55], [3.34, 6.49, 16.58], [3.34, 3.27, 16.58], [2.41, 1.63, 17.5], [2.41, 8.14, 17.5], [2.41, 4.88, 17.5], [1.49, 3.27, 18.43], [1.49, 6.49, 18.43], [1.46, 0.0, 18.46], [3.87, 4.88, 18.96], [3.9, 8.15, 18.99], [3.9, 1.61, 18.99], [0.0, 6.51, 19.92], [0.0, 3.25, 19.92], [0.0, 0.0, 19.92], [0.93, 1.61, 20.84], [0.93, 8.15, 20.84], [0.95, 4.88, 20.87], [3.37, 0.0, 21.37], [3.34, 6.49, 21.4], [3.34, 3.27, 21.4], [2.41, 1.63, 22.33], [2.41, 8.14, 22.33], [2.41, 4.88, 22.33], [1.49, 3.27, 23.26], [1.49, 6.49, 23.26], [1.46, 0.0, 23.28], [3.87, 4.88, 23.79], [3.9, 8.15, 23.82], [3.9, 1.61, 23.82], [0.0, 6.51, 24.74], [0.0, 3.25, 24.74], [0.0, 0.0, 24.74], [0.92, 1.66, 25.81], [0.92, 8.14, 25.66], [0.92, 4.87, 25.82], [3.3, 9.66, 26.33], [3.35, 6.41, 26.24], [3.44, 3.15, 26.33], [2.44, 1.54, 27.2], [2.32, 7.97, 27.24], [2.59, 4.76, 27.01], [1.82, 3.32, 28.38], [0.77, 5.63, 30.27], [1.53, 0.27, 28.62], [3.85, 5.06, 28.72], [2.69, 7.67, 30.42], [3.96, 1.52, 28.8], [8.17, 6.31, 29.96], [0.33, 3.49, 29.9], [0.07, 9.57, 29.9], [1.85, 0.53, 31.31], [0.29, 8.12, 31.68], [2.47, 5.16, 32.25], [8.05, 0.0, 6.75], [7.93, 6.55, 6.78], [7.93, 3.22, 6.78], [7.32, 1.66, 7.83], [7.32, 8.11, 7.83], [7.31, 4.88, 7.82], [6.17, 3.26, 8.69], [6.17, 6.51, 8.68], [6.15, 9.76, 8.61], [8.65, 4.88, 9.33], [8.68, 8.18, 9.38], [8.68, 1.59, 9.37], [4.82, 6.51, 10.27], [4.82, 3.25, 10.27], [4.83, 0.0, 10.27], [5.78, 1.61, 11.16], [5.78, 8.16, 11.16], [5.78, 4.88, 11.2], [8.2, 9.76, 11.74], [8.17, 6.5, 11.75], [8.17, 3.26, 11.75], [7.24, 1.63, 12.68], [7.24, 8.14, 12.68], [7.24, 4.88, 12.68], [6.31, 3.27, 13.6], [6.31, 6.49, 13.6], [6.28, 0.0, 13.63], [8.7, 4.88, 14.14], [8.73, 8.15, 14.16], [8.73, 1.61, 14.16], [4.83, 6.51, 15.09], [4.83, 3.25, 15.09], [4.83, 0.0, 15.09], [5.75, 1.61, 16.02], [5.75, 8.15, 16.02], [5.78, 4.88, 16.04], [8.19, 0.0, 16.55], [8.17, 6.49, 16.58], [8.17, 3.27, 16.58], [7.24, 1.63, 17.5], [7.24, 8.14, 17.5], [7.24, 4.88, 17.5], [6.31, 3.27, 18.43], [6.31, 6.49, 18.43], [6.28, 0.0, 18.46], [8.7, 4.88, 18.96], [8.73, 8.15, 18.99], [8.73, 1.61, 18.99], [4.83, 6.51, 19.92], [4.83, 3.25, 19.92], [4.83, 0.0, 19.92], [5.75, 1.61, 20.84], [5.75, 8.15, 20.84], [5.78, 4.88, 20.87], [8.19, 0.0, 21.37], [8.17, 6.49, 21.4], [8.17, 3.27, 21.4], [7.24, 1.63, 22.33], [7.24, 8.14, 22.33], [7.24, 4.88, 22.33], [6.31, 3.27, 23.26], [6.31, 6.49, 23.26], [6.28, 0.0, 23.28], [8.7, 4.88, 23.79], [8.73, 8.15, 23.82], [8.73, 1.61, 23.82], [4.83, 6.51, 24.74], [4.83, 3.25, 24.74], [4.83, 0.0, 24.74], [5.73, 1.61, 25.72], [5.72, 8.12, 25.66], [5.75, 4.85, 25.81], [8.28, 0.16, 26.29], [8.22, 6.58, 26.31], [8.16, 3.31, 26.28], [7.22, 1.7, 27.17], [7.21, 8.23, 27.18], [7.38, 4.98, 27.02], [6.15, 3.16, 30.11], [6.58, 6.2, 28.51], [4.49, 8.39, 28.72], [8.55, 4.54, 28.81], [8.92, 7.99, 29.06], [8.36, 1.32, 30.36], [4.84, 6.69, 29.75], [3.93, 3.3, 29.87], [3.23, 9.59, 29.77], [5.52, 1.28, 31.96], [4.78, 8.53, 32.1], [4.85, 4.23, 32.49], [5.35, 7.04, 43.53], [5.37, 4.36, 43.65], [0.53, 4.74, 43.22], [2.99, 4.58, 42.82], [7.74, 4.55, 42.76], [7.4, 6.97, 42.14], [8.15, 2.09, 42.07], [5.38, 2.12, 41.78], [5.36, 5.3, 41.26], [5.36, 8.38, 40.83], [8.29, 8.48, 40.52], [7.31, 3.59, 40.36], [7.71, 6.01, 39.8], [2.92, 5.98, 39.74], [0.52, 5.6, 39.24], [5.35, 6.51, 39.02], [5.34, 3.63, 38.66], [7.02, 8.47, 38.29], [8.74, 3.62, 37.9], [8.71, 6.52, 37.52], [3.87, 5.55, 37.39], [1.47, 6.0, 36.8], [6.35, 6.05, 36.76], [6.72, 3.62, 36.3], [5.79, 8.55, 36.01], [8.7, 8.39, 35.71], [8.65, 5.29, 35.24], [8.64, 2.18, 34.94], [5.87, 2.07, 34.7], [6.62, 6.96, 34.4], [6.24, 4.46, 33.88], [1.24, 4.49, 33.67], [3.74, 5.21, 33.37], [8.51, 4.06, 32.89], [8.68, 7.4, 32.99], [7.08, 2.2, 31.24], [0.52, 2.15, 43.53], [0.55, 9.24, 43.65], [5.36, 9.62, 43.22], [7.82, 9.47, 42.82], [2.91, 9.43, 42.76], [2.58, 2.09, 42.14], [3.32, 6.97, 42.07], [0.55, 7.01, 41.78], [0.54, 0.42, 41.26], [0.54, 3.49, 40.83], [3.46, 3.6, 40.52], [2.49, 8.47, 40.36], [2.89, 1.12, 39.8], [7.75, 1.1, 39.74], [5.34, 0.72, 39.24], [0.53, 1.63, 39.02], [0.51, 8.51, 38.66], [2.19, 3.59, 38.29], [3.91, 8.5, 37.9], [3.87, 1.62, 37.5], [8.72, 0.72, 37.31], [6.31, 1.12, 36.91], [1.52, 1.14, 36.72], [1.92, 8.48, 36.17], [0.96, 3.6, 36.04], [3.79, 3.56, 35.74], [3.83, 0.39, 35.15], [3.93, 6.87, 35.18], [1.02, 6.97, 34.47], [1.93, 2.08, 34.34], [1.32, 9.63, 32.83], [5.86, 9.49, 33.26], [8.42, 0.14, 33.51], [3.49, 8.35, 33.2], [4.25, 2.33, 32.98], [1.62, 6.76, 31.41]], "relaxed_positions_A": [[3.23, 0.0, 6.75], [3.11, 6.55, 6.78], [3.1, 3.22, 6.78], [2.49, 1.66, 7.83], [2.49, 8.11, 7.83], [2.48, 4.88, 7.82], [1.35, 3.26, 8.69], [1.35, 6.51, 8.68], [1.33, 9.76, 8.61], [3.82, 4.88, 9.33], [3.85, 8.18, 9.38], [3.85, 1.59, 9.37], [9.65, 6.51, 10.27], [9.65, 3.25, 10.27], [0.0, 0.0, 10.27], [0.95, 1.61, 11.16], [0.95, 8.16, 11.16], [0.96, 4.88, 11.2], [3.37, 9.76, 11.74], [3.35, 6.5, 11.75], [3.35, 3.26, 11.75], [2.41, 1.63, 12.68], [2.41, 8.14, 12.68], [2.41, 4.88, 12.68], [1.49, 3.27, 13.6], [1.49, 6.49, 13.6], [1.46, 0.0, 13.63], [3.87, 4.88, 14.14], [3.9, 8.15, 14.16], [3.9, 1.61, 14.16], [0.0, 6.51, 15.09], [0.0, 3.25, 15.09], [0.0, 0.0, 15.09], [0.93, 1.61, 16.02], [0.93, 8.15, 16.02], [0.95, 4.88, 16.04], [3.37, 0.0, 16.55], [3.34, 6.49, 16.58], [3.34, 3.27, 16.58], [2.41, 1.63, 17.5], [2.41, 8.14, 17.5], [2.41, 4.88, 17.5], [1.49, 3.27, 18.43], [1.49, 6.49, 18.43], [1.46, 0.0, 18.46], [3.87, 4.88, 18.96], [3.9, 8.15, 18.99], [3.9, 1.61, 18.99], [0.0, 6.51, 19.92], [0.0, 3.25, 19.92], [0.0, 0.0, 19.92], [0.93, 1.61, 20.84], [0.93, 8.15, 20.84], [0.95, 4.88, 20.87], [3.37, 0.0, 21.37], [3.34, 6.49, 21.4], [3.34, 3.27, 21.4], [2.41, 1.63, 22.33], [2.41, 8.14, 22.33], [2.41, 4.88, 22.33], [1.49, 3.27, 23.26], [1.49, 6.49, 23.26], [1.46, 0.0, 23.28], [3.87, 4.88, 23.79], [3.9, 8.15, 23.82], [3.9, 1.61, 23.82], [0.0, 6.51, 24.74], [0.0, 3.25, 24.74], [0.0, 0.0, 24.74], [0.91, 1.66, 25.81], [0.91, 8.15, 25.66], [0.92, 4.89, 25.83], [3.3, 9.64, 26.31], [3.37, 6.41, 26.24], [3.43, 3.17, 26.31], [2.45, 1.55, 27.19], [2.32, 7.98, 27.23], [2.59, 4.77, 27.03], [1.83, 3.32, 28.4], [0.73, 5.66, 30.31], [1.57, 0.2, 28.57], [3.85, 5.04, 28.72], [2.69, 7.67, 30.37], [3.98, 1.52, 28.78], [8.19, 6.33, 29.97], [0.32, 3.5, 29.93], [0.09, 9.58, 29.88], [1.83, 0.58, 31.24], [0.29, 8.16, 31.61], [2.48, 5.16, 32.2], [8.05, 0.0, 6.75], [7.93, 6.55, 6.78], [7.93, 3.22, 6.78], [7.32, 1.66, 7.83], [7.32, 8.11, 7.83], [7.31, 4.88, 7.82], [6.17, 3.26, 8.69], [6.17, 6.51, 8.68], [6.15, 9.76, 8.61], [8.65, 4.88, 9.33], [8.68, 8.18, 9.38], [8.68, 1.59, 9.37], [4.82, 6.51, 10.27], [4.82, 3.25, 10.27], [4.83, 0.0, 10.27], [5.78, 1.61, 11.16], [5.78, 8.16, 11.16], [5.78, 4.88, 11.2], [8.2, 9.76, 11.74], [8.17, 6.5, 11.75], [8.17, 3.26, 11.75], [7.24, 1.63, 12.68], [7.24, 8.14, 12.68], [7.24, 4.88, 12.68], [6.31, 3.27, 13.6], [6.31, 6.49, 13.6], [6.28, 0.0, 13.63], [8.7, 4.88, 14.14], [8.73, 8.15, 14.16], [8.73, 1.61, 14.16], [4.83, 6.51, 15.09], [4.83, 3.25, 15.09], [4.83, 0.0, 15.09], [5.75, 1.61, 16.02], [5.75, 8.15, 16.02], [5.78, 4.88, 16.04], [8.19, 0.0, 16.55], [8.17, 6.49, 16.58], [8.17, 3.27, 16.58], [7.24, 1.63, 17.5], [7.24, 8.14, 17.5], [7.24, 4.88, 17.5], [6.31, 3.27, 18.43], [6.31, 6.49, 18.43], [6.28, 0.0, 18.46], [8.7, 4.88, 18.96], [8.73, 8.15, 18.99], [8.73, 1.61, 18.99], [4.83, 6.51, 19.92], [4.83, 3.25, 19.92], [4.83, 0.0, 19.92], [5.75, 1.61, 20.84], [5.75, 8.15, 20.84], [5.78, 4.88, 20.87], [8.19, 0.0, 21.37], [8.17, 6.49, 21.4], [8.17, 3.27, 21.4], [7.24, 1.63, 22.33], [7.24, 8.14, 22.33], [7.24, 4.88, 22.33], [6.31, 3.27, 23.26], [6.31, 6.49, 23.26], [6.28, 0.0, 23.28], [8.7, 4.88, 23.79], [8.73, 8.15, 23.82], [8.73, 1.61, 23.82], [4.83, 6.51, 24.74], [4.83, 3.25, 24.74], [4.83, 0.0, 24.74], [5.73, 1.6, 25.72], [5.73, 8.13, 25.64], [5.76, 4.85, 25.81], [8.28, 0.16, 26.31], [8.22, 6.59, 26.31], [8.16, 3.31, 26.28], [7.21, 1.71, 27.18], [7.2, 8.22, 27.19], [7.38, 4.98, 27.04], [6.14, 3.16, 30.09], [6.58, 6.22, 28.5], [4.5, 8.38, 28.69], [8.55, 4.54, 28.82], [8.89, 8.01, 29.01], [8.38, 1.36, 30.29], [4.83, 6.69, 29.75], [3.92, 3.29, 29.88], [3.25, 9.59, 29.77], [5.52, 1.26, 31.94], [4.77, 8.53, 32.06], [4.81, 4.2, 32.5], [5.34, 7.0, 43.54], [5.37, 4.32, 43.65], [0.53, 4.7, 43.23], [2.99, 4.55, 42.83], [7.73, 4.51, 42.76], [7.4, 6.94, 42.15], [8.14, 2.05, 42.08], [5.37, 2.09, 41.79], [5.35, 5.27, 41.27], [5.36, 8.34, 40.83], [8.28, 8.44, 40.52], [7.3, 3.55, 40.37], [7.71, 5.97, 39.81], [2.92, 5.94, 39.75], [0.51, 5.56, 39.25], [5.35, 6.48, 39.03], [5.33, 3.59, 38.67], [7.01, 8.43, 38.29], [8.73, 3.58, 37.91], [8.71, 6.47, 37.52], [3.86, 5.53, 37.4], [1.47, 5.99, 36.78], [6.33, 6.04, 36.74], [6.7, 3.6, 36.32], [5.79, 8.51, 36.0], [8.71, 8.35, 35.71], [8.64, 5.26, 35.22], [8.62, 2.2, 34.98], [5.87, 2.06, 34.72], [6.65, 6.94, 34.37], [6.22, 4.45, 33.86], [1.23, 4.52, 33.68], [3.74, 5.27, 33.31], [8.51, 4.0, 32.88], [8.7, 7.6, 32.97], [7.07, 2.18, 31.22], [0.52, 2.12, 43.54], [0.54, 9.2, 43.65], [5.35, 9.59, 43.23], [7.81, 9.43, 42.83], [2.91, 9.39, 42.76], [2.57, 2.05, 42.15], [3.32, 6.94, 42.08], [0.54, 6.97, 41.79], [0.53, 0.38, 41.27], [0.53, 3.46, 40.83], [3.45, 3.56, 40.52], [2.48, 8.43, 40.37], [2.88, 1.09, 39.81], [7.74, 1.06, 39.75], [5.34, 0.68, 39.25], [0.52, 1.59, 39.03], [0.51, 8.47, 38.67], [2.19, 3.55, 38.29], [3.9, 8.46, 37.91], [3.88, 1.57, 37.51], [8.72, 0.71, 37.31], [6.31, 1.09, 36.91], [1.52, 1.13, 36.73], [1.9, 8.46, 36.19], [0.98, 3.59, 36.03], [3.79, 3.55, 35.75], [3.85, 0.36, 35.14], [3.92, 6.83, 35.17], [0.98, 6.96, 34.46], [1.96, 2.08, 34.34], [1.34, 9.69, 32.78], [5.86, 9.49, 33.23], [8.43, 0.2, 33.56], [3.48, 8.31, 33.15], [4.24, 2.31, 32.96], [1.63, 6.8, 31.42]], "largest_force_eV_per_A": 0.028}, "notes_on_the_results": {"warnings": ["The Fermi level has reached r²SCAN's own conduction band, whose carriers hold it back, so the barriers are less sure. The edges are read just behind the relaxed atoms.", "A negative barrier's size isn't reliable, since the edges were corrected after the charge had settled, and the k-mesh misses the band's extremum. It means that there is little or no barrier, and that the other is about the gap.", "The joined cell has rearranged, moving an atom of O in Bi₂MgO₆ by 2.5 Å, and another search could end elsewhere.", "The crystals have begun to react or mix, and the values include that. These atoms have lost at least half of their shortest bonds to their own crystal, and are bonded to the other: 3 O of Bi₂MgO₆ (from Bi to Ti), 2 O of Bi₂MgO₆ (from Bi to Si), 1 O of Bi₂MgO₆ (from Mg to Si) and 1 Ti of Ti₅Si₄ (from Si to O)."]}, "run_times": ["structure search with the learned potential PET-MAD and D3 (252 atoms): 1,831 s on 16 vCPUs (AMD EPYC).", "r²SCAN+rVV10 potentials and edges of a bulk crystal in our DFT code (18 atoms): 6 s on 16 vCPUs (AMD EPYC).", "HSE06 band edges of a bulk crystal in our DFT code (18 atoms): 12 s on 16 vCPUs (AMD EPYC).", "r²SCAN+rVV10 relaxation of a slab in our DFT code, 8 runs (72 to 252 atoms): 52 to 979 s each on 16 vCPUs (Intel Xeon).", "r²SCAN+rVV10 single point of a slab in our DFT code, 3 runs (252 atoms): 433 to 676 s each on 60 vCPUs (Intel Xeon).", "r²SCAN+rVV10 single point of a slab in our DFT code, 4 runs (72 to 180 atoms): 51 to 712 s each on 16 vCPUs (AMD EPYC, Intel Xeon)."]}